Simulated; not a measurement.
{"formula": "Y2B6O10(OH)4·H2O", "space_group": "C2/c", "property": "Bader charges", "method": {"name": "r²SCAN+rVV10, with Bader's analysis of the density", "program": "our DFT code", "known_error": "In our tests on over 100 crystals, our DFT code's and VASP's mean charges of an element differed by 0.01 e in the median, and by about 0.3 e at most, in perchlorates, where our DFT code's match a calculation with all the electrons."}, "notes": ["Sites are numbered by element in the order of the structure's list, and are given only where an element's atoms differ by 0.05 e or more.", "A Bader charge is not an oxidation state: in a salt it's usually smaller, and in an alloy it also counts how the atoms share the space.", "Our own script averages the atoms' charges, and gives any maximum of the density on a bond between two like atoms of a non-metal or metalloid to those atoms.", "The remaining notes are on the crystal's structure and ground state.", "The gap in r²SCAN+rVV10 is typically 20 to 30% too narrow, by our tests."], "values": {"mean_charges_e": {"Y": 2.33, "H": 0.65, "B": 2.43, "O": -1.54}, "charges_of_unlike_sites_e": {"O1": -1.26, "O2": -1.46, "O3": -1.62, "O4": -1.46, "O5": -1.62, "O6": -1.62, "O7": -1.6, "O8": -1.55}, "mean_basin_volumes_Å3": {"Y": 12.3, "H": 1.5, "B": 1.3, "O": 14.3}}, "structure": {"cell": {"a": 21.444, "b": 4.315, "c": 11.662, "beta": 108.33}, "sites": [["Y", "8f", 0.2044, 0.0709, 0.3307], ["H", "8f", 0.0055, 0.0866, 0.1886], ["H", "8f", 0.014, 0.3401, 0.9288], ["H", "8f", 0.0759, 0.3692, 0.2968], ["B", "8f", 0.0796, 0.2469, 0.5834], ["B", "8f", 0.1393, 0.4808, 0.9583], ["B", "8f", 0.1837, 0.0241, 0.5748], ["O", "4e", 0, 0.2323, 0.25], ["O", "8f", 0.0237, 0.2063, 0.6133], ["O", "8f", 0.0824, 0.4651, 0.5005], ["O", "8f", 0.1232, 0.4241, 0.3305], ["O", "8f", 0.1326, 0.058, 0.638], ["O", "8f", 0.1594, 0.1609, 0.9659], ["O", "8f", 0.1957, 0.3336, 0.5307], ["O", "8f", 0.2436, 0.0775, 0.1647]], "relaxed_in": "r²SCAN+rVV10", "starting_structure": "a guess, made by putting other elements into another crystal's structure, and relaxing or resizing it with learned potentials"}, "ground_state": {"method": "r²SCAN+rVV10", "program": "our DFT code", "energy_above_hull_meV_per_atom": 0, "magnetic_order": "none"}, "run_times": {"this_property": ["Our DFT code, r²SCAN+rVV10 single point with Bader charges (58 atoms, 90 k-points): 48 s on 16 vCPUs (Intel Xeon)."]}}